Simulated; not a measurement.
{"formula": "V4Mo3Ru", "space_group": "P4/mmm", "property": "plasma frequency and Fermi velocity", "method": {"name": "r²SCAN", "program": "The DFT code and BoltzTraP2 26.3.1", "known_error": "In our tests on 28 metals, its plasma frequencies missed the measured ones by 13% in the median and were mostly too high, most of all in the magnets Fe and FeSn, at 1.7 and 2.6 times the measured."}, "notes": ["BoltzTraP2 interpolated the bands from 432 irreducible k-points. The sums over the Fermi surface are at 300 K, without spin–orbit coupling. The plasma frequency is Drude's, unscreened. All electrons are taken to have one mean free path λ, which isn't calculated. Correlations that make electrons heavier are left out."], "values": {"plasma_frequency_eV": 5.85, "rms_fermi_velocity_1e5_m_per_s": 6.15, "resistivity_times_mean_free_path_1e-16_ohm_m2": 9.82, "lowest_plasma_frequency_eV": 5.69, "highest_plasma_frequency_eV": 6.16, "resistivity_times_mean_free_path_along_best_axis_1e-16_ohm_m2": 9.19, "resistivity_times_mean_free_path_along_worst_axis_1e-16_ohm_m2": 10.2}, "structure": {"cell": {"a": 4.299, "c": 6.07}, "sites": [["V", "4i", 0, 0.5, 0.2512], ["Mo", "1a", 0, 0, 0], ["Mo", "1b", 0, 0, 0.5], ["Mo", "1c", 0.5, 0.5, 0], ["Ru", "1d", 0.5, 0.5, 0.5]], "relaxed_in": "r²SCAN", "starting_structure": "a guess, made by putting other elements into another crystal's structure, and relaxing or resizing it with learned potentials"}, "ground_state": {"method": "r²SCAN", "program": "dft", "energy_above_hull_meV_per_atom": 0, "magnetic_order": "none"}, "notes_on_the_results": {"notes": ["The plasma frequency is 5.69 eV in the ab plane and 6.16 along c, with a root mean square of 5.85. On their own k-mesh, these sums have 0.49 states per eV and atom at the Fermi level.", "The resistivity times λ is 10.2 × 10⁻¹⁶ Ω m² in the ab plane and 9.19 along c, with a harmonic mean of 9.82."]}, "run_times": {"this_property": ["r²SCAN single point with band energies, 2 runs (8 atoms, 392 k-points): 14 s (bands at 75 k-points) and 17 s (bands at 180 k-points) on 4 vCPUs (AMD EPYC).", "r²SCAN single point with band energies, 3 runs (8 atoms, 392 k-points): from 9 s to 11 s (both of those: bands at 320 k-points) on 16 vCPUs (AMD EPYC), summing to 30 s.", "BoltzTraP2, band interpolation and Boltzmann transport, 3 runs (8 atoms): from 9 s (7 bands, 75 irreducible k-points) to 14 s (8 bands, 432 irreducible k-points) on 4 vCPUs (AMD EPYC), summing to 36 s.", "Together these used 12 vCPU-minutes."]}}